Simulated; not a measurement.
{"series": "Thermal ALD from [CuCl]3 and Al(CH3CH(CH2)CH3)3", "what_changes": "the film or its face", "about": "These values are gathered from the members' own records, and the series may have further members that aren't given here. A pair of members is compared in the methods that have both. The methods disagree on it if two put it in opposite orders, each by more than any stated margin, and it's otherwise too close to tell if one is within that margin. Signs are counted likewise. A percentage is null where the mean size is within the margin. Agreement between methods doesn't show that they're right.", "quantities": [{"quantity": "the lowest temperature at which the film grows, limited or not, in K", "methods_and_checks": ["Our own mean-field simulations of thermal ALD on one face of the film, every 25 °C from 50 to 650 °C, with rate constants from plane-wave DFT: rev-vdW-DF2's structures and vibrations, and each functional's single points. Doses are 10 Pa of the precursor for 2 s and 100 Pa of each co-reactant for 10 s. optB88-vdW is close kin to rev-vdW-DF2, and RPBE has no dispersion, which can give a molecule a false barrier to landing. The model has only the film's own surface and buries free carbon only where a quantity says so, so it can miss the decomposition that ends a real window. It assumes that by-products never return, so that an uphill cycle can run, that a dose of Si or B limits itself, and that just one layer of a compound film can react in a cycle, and mixes freely. It also assumes that H and a co-reactant's own species don't crowd the precursor's, though in DFT's layers they do. Many windows rest on that, so a note gives rev-vdW-DF2's value with shared crowding where it differs. Each cycle has its own list of steps, whose choice can change a carbon-bearing precursor's growth hundreds of times, and decide whether there is any. A full layer can jam, since a step's products need their whole size in it, which can give a false lack of growth. Growth can be very sensitive to those sizes: making one residue 7% smaller cut one cycle's a hundredfold, and giving fragments that differ only in H their own sizes, in place of one, moved some onsets by over 200 K, in several functionals alike. Growth counts as the film's where it's near its composition, the precursor doesn't go on depositing with its residues, and no one foreign solid stays favoured, with over one atom a nm² of its foreign elements on the face, through all the doses (in unlimited growth, the precursor's) of the last cycle, or of most of the last ones where they swing. One usually is after some dose, so a real film may be impure. Growth doesn't count as self-limited where a longer dose of the precursor, or of a co-reactant with Al or Zn, was found to raise the deposit steeply, to several layers. All four functionals put every checked deposition from a halide, a carbonyl or RuO4 too far uphill, by about half of its enthalpy's mean size, so a lack of growth, or etching, may be false even where they agree. This model missed our pass mark against published processes (70% of each outcome right, and temperatures within 50 K, better than guessing their median and 75% in order). So did an earlier version, whose cases guided its changes. It ran at its own doses, on flat faces, and is fitted to no case, but wasn't built blind to any. Growth counted, self-limited or not, at any temperature that the paper tried, unless one foreign solid stayed favoured. The figures are rev-vdW-DF2's. Its new cases are too few for a pass. Of 6 processes that grew the metal, it grew it in 3, but all of those are just old cases with one more dose. In 6 that grew an oxide or a nitride, it grew no metal, but nothing else either. For 7 precursors, its temperatures of decomposition were a mean 219 K from the published ones (42% of the absolute temperature; +162 K with its sign), or 120 K (23%; +40 K) if their carbon can become graphite, against 85 K for guessing their median. Many of the published ones are only upper bounds, and one is disputed. On the old cases, which are no test of the changes, it grew the metal in 19 of the 24 that did (RPBE in 4, and rev-vdW-DF2 in 2 if every adsorbate crowds every other), and wrongly in 3 of the 11 that didn't. It was off by 78 K (16%; +58 K) in 18 lowest reported temperatures of growth, against 47 K for guessing, and by 267 K (50%; +255 K) in 8 of decomposition, or 126 K (24%; +37 K) with graphite, against 86 K. Temperatures outside 50 to 650 °C count as those ends, and without graphite 9 of the 15 precursors didn't decompose below 650 °C. Most of the processes that grew the metal burn the ligands of Ru, Rh or Ir, and none confirms the model's growth from a chloride, or of a silicide or an aluminide. The model also missed our pass mark on published processes for Co, Cu, Ni, Pt, W and four nitrides, with no silicide or aluminide among them. They were listed beforehand, but the model was then changed after runs on closely related cycles, and a few weren't calculated. In rev-vdW-DF2 it grew the metal in 13 of 15 that did (7 if every adsorbate crowds every other, and 4 in RPBE), though two of those were only a Cu precursor's own decomposition. The count stayed at 13 until more of nitrogen's steps were added, which made it 14, but that came after these results had been seen, so the gain is no test. It grew the metal in just 2 of 12 more that had been set aside as poorer tests. It grew a conducting nitride in 2 of 10 that did, and only from 450 °C. Of 28 that gave an oxide, another nitride or nothing, it wrongly grew the conductor in 11 (4 with that crowding), and nothing in 14. With O₂ or O₃ as the only co-reactant, all 12 processes of Co, Cu, Ni and W really gave oxides, but it gave the metal in 7. It was off by a mean 122 K (23% of the absolute temperature; +89 K with its sign) in 11 lowest reported temperatures of growth, most of all on the nitrides, against 79 K for guessing their median. In 11 temperatures of decomposition, many only bounds and none on Cu or Ni, it was off by 264 K (51%; +264 K), or 135 K (26%; +84 K) with graphite, against 66 K. Those figures count as 650 °C the 2 that didn't grow below that, and the 7 that didn't decompose (1 with graphite)."], "members": [{"member": "η₂-CuAl(001)", "note": "None up to 923 K in rev-vdW-DF2, r²SCAN+rVV10 and RPBE. For this halide the functionals may err downhill. rev-vdW-DF2's enthalpy of 1/4 [CuCl]4(g) → Cu(s) + 1/2 Cl2(g) at 25 °C is 0.72 eV, 28% under ωB97M-V's 1.00 (which uses the metal's measured sublimation), and optB88-vdW's is near it. So their growth, above all by the precursor alone, may be false or begin too cold. Any metal from the precursor by itself grows at this compound face's rates, though it would soon cover the face, so such growth may be false. In rev-vdW-DF2 CuCl's dose is over 10,000 times its vapour pressure at 50 °C, so it would probably just condense there. The model doesn't let it, so any growth there may be false. At 100 °C in r²SCAN+rVV10; 50 °C in optB88-vdW the cycles don't settle, but swing, and their mean is given. Such swings need the model's uniform layer, and may not be real. In rev-vdW-DF2 at 150 to 400 °C a dose converts or removes nearly all of the main solid in the one layer within reach, so with a deeper reach it might go on. Near or below the simulated amounts of Cl*, DFT's layers rebuild the face or react, so their saturation is unsure, and a real face may go on reacting.", "optB88-vdW": 398.0}, {"member": "θ-CuAl₂(001)", "note": "None up to 923 K in rev-vdW-DF2, r²SCAN+rVV10, optB88-vdW and RPBE. The cycles already deposit from 323 K in rev-vdW-DF2 (solid AlCl3), and only the favouring of that solid keeps this from counting. How much of it would form wasn't calculated. For this halide the functionals may err downhill. rev-vdW-DF2's enthalpy of 1/4 [CuCl]4(g) → Cu(s) + 1/2 Cl2(g) at 25 °C is 0.72 eV, 28% under ωB97M-V's 1.00 (which uses the metal's measured sublimation), and optB88-vdW's is near it. So their growth, above all by the precursor alone, may be false or begin too cold. Any metal from the precursor by itself grows at this compound face's rates, though it would soon cover the face, so such growth may be false. AlCl3 leaves as fast as its vapour pressure in the model allows at 50 °C in rev-vdW-DF2; 75 to 100 °C in r²SCAN+rVV10; 50 to 100 °C in optB88-vdW. That rate is an upper bound, and the pressure can be several powers of ten off, so any etching, onset or end of growth there is unsure. In rev-vdW-DF2 CuCl's dose is over 10,000 times its vapour pressure at 50 °C, so it would probably just condense there. The model doesn't let it, so any growth there may be false. At 50 °C in optB88-vdW the cycles don't settle, but swing, and their mean is given. Such swings need the model's uniform layer, and may not be real. In rev-vdW-DF2 at 50 to 400 °C a dose converts or removes nearly all of the main solid in the one layer within reach, so with a deeper reach it might go on. Near or below the simulated amounts of Cu*, CH* and Cl*, DFT's layers rebuild the face or react, so their saturation is unsure, and a real face may go on reacting."}, {"member": "θ-CuAl₂(101)", "note": "None up to 923 K in rev-vdW-DF2, optB88-vdW and RPBE. With shared crowding, 423 K. For this halide the functionals may err downhill. rev-vdW-DF2's enthalpy of 1/4 [CuCl]4(g) → Cu(s) + 1/2 Cl2(g) at 25 °C is 0.72 eV, 28% under ωB97M-V's 1.00 (which uses the metal's measured sublimation), and optB88-vdW's is near it. So their growth, above all by the precursor alone, may be false or begin too cold. Any metal from the precursor by itself grows at this compound face's rates, though it would soon cover the face, so such growth may be false. In rev-vdW-DF2 CuCl's dose is over 10,000 times its vapour pressure at 50 °C, so it would probably just condense there. The model doesn't let it, so any growth there may be false. At 150 °C in r²SCAN+rVV10 the cycles don't settle, but swing, and their mean is given. Such swings need the model's uniform layer, and may not be real. In rev-vdW-DF2 at 100 to 400 °C a dose converts or removes nearly all of the main solid in the one layer within reach, so with a deeper reach it might go on. Near or below the simulated amounts of Cu*, CH3CH(CH2)CH3* and Cl*, DFT's layers rebuild the face or react, so their saturation is unsure, and a real face may go on reacting."}]}, {"quantity": "the lowest temperature at which the precursor by itself goes on depositing its metal, or a carbide, nitride, oxide or phosphide of it, in K", "methods_and_checks": ["Our own mean-field simulations of thermal ALD on one face of the film, every 25 °C from 50 to 650 °C, with rate constants from plane-wave DFT: rev-vdW-DF2's structures and vibrations, and each functional's single points. Doses are 10 Pa of the precursor for 2 s and 100 Pa of each co-reactant for 10 s. optB88-vdW is close kin to rev-vdW-DF2, and RPBE has no dispersion, which can give a molecule a false barrier to landing. The model has only the film's own surface and buries free carbon only where a quantity says so, so it can miss the decomposition that ends a real window. It assumes that by-products never return, so that an uphill cycle can run, that a dose of Si or B limits itself, and that just one layer of a compound film can react in a cycle, and mixes freely. It also assumes that H and a co-reactant's own species don't crowd the precursor's, though in DFT's layers they do. Many windows rest on that, so a note gives rev-vdW-DF2's value with shared crowding where it differs. Each cycle has its own list of steps, whose choice can change a carbon-bearing precursor's growth hundreds of times, and decide whether there is any. A full layer can jam, since a step's products need their whole size in it, which can give a false lack of growth. Growth can be very sensitive to those sizes: making one residue 7% smaller cut one cycle's a hundredfold, and giving fragments that differ only in H their own sizes, in place of one, moved some onsets by over 200 K, in several functionals alike. Growth counts as the film's where it's near its composition, the precursor doesn't go on depositing with its residues, and no one foreign solid stays favoured, with over one atom a nm² of its foreign elements on the face, through all the doses (in unlimited growth, the precursor's) of the last cycle, or of most of the last ones where they swing. One usually is after some dose, so a real film may be impure. Growth doesn't count as self-limited where a longer dose of the precursor, or of a co-reactant with Al or Zn, was found to raise the deposit steeply, to several layers. All four functionals put every checked deposition from a halide, a carbonyl or RuO4 too far uphill, by about half of its enthalpy's mean size, so a lack of growth, or etching, may be false even where they agree. This model missed our pass mark against published processes (70% of each outcome right, and temperatures within 50 K, better than guessing their median and 75% in order). So did an earlier version, whose cases guided its changes. It ran at its own doses, on flat faces, and is fitted to no case, but wasn't built blind to any. Growth counted, self-limited or not, at any temperature that the paper tried, unless one foreign solid stayed favoured. The figures are rev-vdW-DF2's. Its new cases are too few for a pass. Of 6 processes that grew the metal, it grew it in 3, but all of those are just old cases with one more dose. In 6 that grew an oxide or a nitride, it grew no metal, but nothing else either. For 7 precursors, its temperatures of decomposition were a mean 219 K from the published ones (42% of the absolute temperature; +162 K with its sign), or 120 K (23%; +40 K) if their carbon can become graphite, against 85 K for guessing their median. Many of the published ones are only upper bounds, and one is disputed. On the old cases, which are no test of the changes, it grew the metal in 19 of the 24 that did (RPBE in 4, and rev-vdW-DF2 in 2 if every adsorbate crowds every other), and wrongly in 3 of the 11 that didn't. It was off by 78 K (16%; +58 K) in 18 lowest reported temperatures of growth, against 47 K for guessing, and by 267 K (50%; +255 K) in 8 of decomposition, or 126 K (24%; +37 K) with graphite, against 86 K. Temperatures outside 50 to 650 °C count as those ends, and without graphite 9 of the 15 precursors didn't decompose below 650 °C. Most of the processes that grew the metal burn the ligands of Ru, Rh or Ir, and none confirms the model's growth from a chloride, or of a silicide or an aluminide. The model also missed our pass mark on published processes for Co, Cu, Ni, Pt, W and four nitrides, with no silicide or aluminide among them. They were listed beforehand, but the model was then changed after runs on closely related cycles, and a few weren't calculated. In rev-vdW-DF2 it grew the metal in 13 of 15 that did (7 if every adsorbate crowds every other, and 4 in RPBE), though two of those were only a Cu precursor's own decomposition. The count stayed at 13 until more of nitrogen's steps were added, which made it 14, but that came after these results had been seen, so the gain is no test. It grew the metal in just 2 of 12 more that had been set aside as poorer tests. It grew a conducting nitride in 2 of 10 that did, and only from 450 °C. Of 28 that gave an oxide, another nitride or nothing, it wrongly grew the conductor in 11 (4 with that crowding), and nothing in 14. With O₂ or O₃ as the only co-reactant, all 12 processes of Co, Cu, Ni and W really gave oxides, but it gave the metal in 7. It was off by a mean 122 K (23% of the absolute temperature; +89 K with its sign) in 11 lowest reported temperatures of growth, most of all on the nitrides, against 79 K for guessing their median. In 11 temperatures of decomposition, many only bounds and none on Cu or Ni, it was off by 264 K (51%; +264 K), or 135 K (26%; +84 K) with graphite, against 66 K. Those figures count as 650 °C the 2 that didn't grow below that, and the 7 that didn't decompose (1 with graphite)."], "members": [{"member": "η₂-CuAl(001)", "note": "None up to 923 K in RPBE. For this halide the functionals may err downhill. rev-vdW-DF2's enthalpy of 1/4 [CuCl]4(g) → Cu(s) + 1/2 Cl2(g) at 25 °C is 0.72 eV, 28% under ωB97M-V's 1.00 (which uses the metal's measured sublimation), and optB88-vdW's is near it. So their growth, above all by the precursor alone, may be false or begin too cold. Any metal from the precursor by itself grows at this compound face's rates, though it would soon cover the face, so such growth may be false. In rev-vdW-DF2 CuCl's dose is over 10,000 times its vapour pressure at 50 °C, so it would probably just condense there. The model doesn't let it, so any growth there may be false. Near or below the simulated amounts of Cl*, DFT's layers rebuild the face or react, so their saturation is unsure, and a real face may go on reacting.", "rev-vdW-DF2": 748.0, "r²SCAN+rVV10": 798.0, "optB88-vdW": 798.0}, {"member": "θ-CuAl₂(001)", "note": "None up to 923 K in RPBE. For this halide the functionals may err downhill. rev-vdW-DF2's enthalpy of 1/4 [CuCl]4(g) → Cu(s) + 1/2 Cl2(g) at 25 °C is 0.72 eV, 28% under ωB97M-V's 1.00 (which uses the metal's measured sublimation), and optB88-vdW's is near it. So their growth, above all by the precursor alone, may be false or begin too cold. Any metal from the precursor by itself grows at this compound face's rates, though it would soon cover the face, so such growth may be false. In rev-vdW-DF2 CuCl's dose is over 10,000 times its vapour pressure at 50 °C, so it would probably just condense there. The model doesn't let it, so any growth there may be false. Near or below the simulated amounts of Cu* and Cl*, DFT's layers rebuild the face or react, so their saturation is unsure, and a real face may go on reacting.", "rev-vdW-DF2": 748.0, "r²SCAN+rVV10": 798.0, "optB88-vdW": 798.0}, {"member": "θ-CuAl₂(101)", "note": "None up to 923 K in RPBE. For this halide the functionals may err downhill. rev-vdW-DF2's enthalpy of 1/4 [CuCl]4(g) → Cu(s) + 1/2 Cl2(g) at 25 °C is 0.72 eV, 28% under ωB97M-V's 1.00 (which uses the metal's measured sublimation), and optB88-vdW's is near it. So their growth, above all by the precursor alone, may be false or begin too cold. Any metal from the precursor by itself grows at this compound face's rates, though it would soon cover the face, so such growth may be false. In rev-vdW-DF2 CuCl's dose is over 10,000 times its vapour pressure at 50 °C, so it would probably just condense there. The model doesn't let it, so any growth there may be false. Near or below the simulated amounts of Cu* and Cl*, DFT's layers rebuild the face or react, so their saturation is unsure, and a real face may go on reacting.", "rev-vdW-DF2": 748.0, "r²SCAN+rVV10": 798.0, "optB88-vdW": 798.0}], "agreement": {"margin": 25.0, "all methods": {"on_each_member's_sign": {"agree": 3, "disagree": 0}, "on_each_pair's_order": {"agree": 0, "disagree": 0, "too_close_to_tell": 3}}, "r²SCAN+rVV10 against rev-vdW-DF2": {"on_each_member's_sign": {"agree": 3, "disagree": 0}, "on_each_pair's_order": {"agree": 0, "disagree": 0, "too_close_to_tell": 3}, "mean_difference": 50.0, "mean_absolute_difference_as_percent_of_the_mean_size": 6.7, "mean_absolute_difference_in_changes_between_members_as_percent_of_their_mean_size": null}, "optB88-vdW against rev-vdW-DF2": {"on_each_member's_sign": {"agree": 3, "disagree": 0}, "on_each_pair's_order": {"agree": 0, "disagree": 0, "too_close_to_tell": 3}, "mean_difference": 50.0, "mean_absolute_difference_as_percent_of_the_mean_size": 6.7, "mean_absolute_difference_in_changes_between_members_as_percent_of_their_mean_size": null}}}, {"quantity": "the width of the film's window of self-limited growth up to 400 °C, in K (25 for each temperature in it)", "methods_and_checks": ["Our own mean-field simulations of thermal ALD on one face of the film, every 25 °C from 50 to 650 °C, with rate constants from plane-wave DFT: rev-vdW-DF2's structures and vibrations, and each functional's single points. Doses are 10 Pa of the precursor for 2 s and 100 Pa of each co-reactant for 10 s. optB88-vdW is close kin to rev-vdW-DF2, and RPBE has no dispersion, which can give a molecule a false barrier to landing. The model has only the film's own surface and buries free carbon only where a quantity says so, so it can miss the decomposition that ends a real window. It assumes that by-products never return, so that an uphill cycle can run, that a dose of Si or B limits itself, and that just one layer of a compound film can react in a cycle, and mixes freely. It also assumes that H and a co-reactant's own species don't crowd the precursor's, though in DFT's layers they do. Many windows rest on that, so a note gives rev-vdW-DF2's value with shared crowding where it differs. Each cycle has its own list of steps, whose choice can change a carbon-bearing precursor's growth hundreds of times, and decide whether there is any. A full layer can jam, since a step's products need their whole size in it, which can give a false lack of growth. Growth can be very sensitive to those sizes: making one residue 7% smaller cut one cycle's a hundredfold, and giving fragments that differ only in H their own sizes, in place of one, moved some onsets by over 200 K, in several functionals alike. Growth counts as the film's where it's near its composition, the precursor doesn't go on depositing with its residues, and no one foreign solid stays favoured, with over one atom a nm² of its foreign elements on the face, through all the doses (in unlimited growth, the precursor's) of the last cycle, or of most of the last ones where they swing. One usually is after some dose, so a real film may be impure. Growth doesn't count as self-limited where a longer dose of the precursor, or of a co-reactant with Al or Zn, was found to raise the deposit steeply, to several layers. All four functionals put every checked deposition from a halide, a carbonyl or RuO4 too far uphill, by about half of its enthalpy's mean size, so a lack of growth, or etching, may be false even where they agree. This model missed our pass mark against published processes (70% of each outcome right, and temperatures within 50 K, better than guessing their median and 75% in order). So did an earlier version, whose cases guided its changes. It ran at its own doses, on flat faces, and is fitted to no case, but wasn't built blind to any. Growth counted, self-limited or not, at any temperature that the paper tried, unless one foreign solid stayed favoured. The figures are rev-vdW-DF2's. Its new cases are too few for a pass. Of 6 processes that grew the metal, it grew it in 3, but all of those are just old cases with one more dose. In 6 that grew an oxide or a nitride, it grew no metal, but nothing else either. For 7 precursors, its temperatures of decomposition were a mean 219 K from the published ones (42% of the absolute temperature; +162 K with its sign), or 120 K (23%; +40 K) if their carbon can become graphite, against 85 K for guessing their median. Many of the published ones are only upper bounds, and one is disputed. On the old cases, which are no test of the changes, it grew the metal in 19 of the 24 that did (RPBE in 4, and rev-vdW-DF2 in 2 if every adsorbate crowds every other), and wrongly in 3 of the 11 that didn't. It was off by 78 K (16%; +58 K) in 18 lowest reported temperatures of growth, against 47 K for guessing, and by 267 K (50%; +255 K) in 8 of decomposition, or 126 K (24%; +37 K) with graphite, against 86 K. Temperatures outside 50 to 650 °C count as those ends, and without graphite 9 of the 15 precursors didn't decompose below 650 °C. Most of the processes that grew the metal burn the ligands of Ru, Rh or Ir, and none confirms the model's growth from a chloride, or of a silicide or an aluminide. The model also missed our pass mark on published processes for Co, Cu, Ni, Pt, W and four nitrides, with no silicide or aluminide among them. They were listed beforehand, but the model was then changed after runs on closely related cycles, and a few weren't calculated. In rev-vdW-DF2 it grew the metal in 13 of 15 that did (7 if every adsorbate crowds every other, and 4 in RPBE), though two of those were only a Cu precursor's own decomposition. The count stayed at 13 until more of nitrogen's steps were added, which made it 14, but that came after these results had been seen, so the gain is no test. It grew the metal in just 2 of 12 more that had been set aside as poorer tests. It grew a conducting nitride in 2 of 10 that did, and only from 450 °C. Of 28 that gave an oxide, another nitride or nothing, it wrongly grew the conductor in 11 (4 with that crowding), and nothing in 14. With O₂ or O₃ as the only co-reactant, all 12 processes of Co, Cu, Ni and W really gave oxides, but it gave the metal in 7. It was off by a mean 122 K (23% of the absolute temperature; +89 K with its sign) in 11 lowest reported temperatures of growth, most of all on the nitrides, against 79 K for guessing their median. In 11 temperatures of decomposition, many only bounds and none on Cu or Ni, it was off by 264 K (51%; +264 K), or 135 K (26%; +84 K) with graphite, against 66 K. Those figures count as 650 °C the 2 that didn't grow below that, and the 7 that didn't decompose (1 with graphite)."], "members": [{"member": "η₂-CuAl(001)", "note": "For this halide the functionals may err downhill. rev-vdW-DF2's enthalpy of 1/4 [CuCl]4(g) → Cu(s) + 1/2 Cl2(g) at 25 °C is 0.72 eV, 28% under ωB97M-V's 1.00 (which uses the metal's measured sublimation), and optB88-vdW's is near it. So their growth, above all by the precursor alone, may be false or begin too cold. Any metal from the precursor by itself grows at this compound face's rates, though it would soon cover the face, so such growth may be false. In rev-vdW-DF2 CuCl's dose is over 10,000 times its vapour pressure at 50 °C, so it would probably just condense there. The model doesn't let it, so any growth there may be false. At 100 °C in r²SCAN+rVV10; 50 °C in optB88-vdW the cycles don't settle, but swing, and their mean is given. Such swings need the model's uniform layer, and may not be real. In rev-vdW-DF2 at 150 to 400 °C a dose converts or removes nearly all of the main solid in the one layer within reach, so with a deeper reach it might go on. Near or below the simulated amounts of Cl*, DFT's layers rebuild the face or react, so their saturation is unsure, and a real face may go on reacting.", "rev-vdW-DF2": 0.0, "r²SCAN+rVV10": 0.0, "optB88-vdW": 0.0, "RPBE": 0.0}, {"member": "θ-CuAl₂(001)", "note": "For this halide the functionals may err downhill. rev-vdW-DF2's enthalpy of 1/4 [CuCl]4(g) → Cu(s) + 1/2 Cl2(g) at 25 °C is 0.72 eV, 28% under ωB97M-V's 1.00 (which uses the metal's measured sublimation), and optB88-vdW's is near it. So their growth, above all by the precursor alone, may be false or begin too cold. Any metal from the precursor by itself grows at this compound face's rates, though it would soon cover the face, so such growth may be false. AlCl3 leaves as fast as its vapour pressure in the model allows at 50 °C in rev-vdW-DF2; 75 to 100 °C in r²SCAN+rVV10; 50 to 100 °C in optB88-vdW. That rate is an upper bound, and the pressure can be several powers of ten off, so any etching, onset or end of growth there is unsure. In rev-vdW-DF2 CuCl's dose is over 10,000 times its vapour pressure at 50 °C, so it would probably just condense there. The model doesn't let it, so any growth there may be false. At 50 °C in optB88-vdW the cycles don't settle, but swing, and their mean is given. Such swings need the model's uniform layer, and may not be real. In rev-vdW-DF2 at 50 to 400 °C a dose converts or removes nearly all of the main solid in the one layer within reach, so with a deeper reach it might go on. Near or below the simulated amounts of Cu*, CH* and Cl*, DFT's layers rebuild the face or react, so their saturation is unsure, and a real face may go on reacting.", "rev-vdW-DF2": 0.0, "r²SCAN+rVV10": 0.0, "optB88-vdW": 0.0, "RPBE": 0.0}, {"member": "θ-CuAl₂(101)", "note": "For this halide the functionals may err downhill. rev-vdW-DF2's enthalpy of 1/4 [CuCl]4(g) → Cu(s) + 1/2 Cl2(g) at 25 °C is 0.72 eV, 28% under ωB97M-V's 1.00 (which uses the metal's measured sublimation), and optB88-vdW's is near it. So their growth, above all by the precursor alone, may be false or begin too cold. Any metal from the precursor by itself grows at this compound face's rates, though it would soon cover the face, so such growth may be false. In rev-vdW-DF2 CuCl's dose is over 10,000 times its vapour pressure at 50 °C, so it would probably just condense there. The model doesn't let it, so any growth there may be false. At 150 °C in r²SCAN+rVV10 the cycles don't settle, but swing, and their mean is given. Such swings need the model's uniform layer, and may not be real. In rev-vdW-DF2 at 100 to 400 °C a dose converts or removes nearly all of the main solid in the one layer within reach, so with a deeper reach it might go on. Near or below the simulated amounts of Cu*, CH3CH(CH2)CH3* and Cl*, DFT's layers rebuild the face or react, so their saturation is unsure, and a real face may go on reacting.", "rev-vdW-DF2": 0.0, "r²SCAN+rVV10": 0.0, "optB88-vdW": 0.0, "RPBE": 0.0}], "agreement": {"margin": 25.0, "all methods but RPBE": {"on_each_member's_sign": {"agree": 0, "disagree": 0, "too_close_to_tell": 3}, "on_each_pair's_order": {"agree": 0, "disagree": 0, "too_close_to_tell": 3}}, "all methods": {"on_each_member's_sign": {"agree": 0, "disagree": 0, "too_close_to_tell": 3}, "on_each_pair's_order": {"agree": 0, "disagree": 0, "too_close_to_tell": 3}}, "r²SCAN+rVV10 against rev-vdW-DF2": {"on_each_member's_sign": {"agree": 0, "disagree": 0, "too_close_to_tell": 3}, "on_each_pair's_order": {"agree": 0, "disagree": 0, "too_close_to_tell": 3}, "mean_difference": 0.0, "mean_absolute_difference_as_percent_of_the_mean_size": null, "mean_absolute_difference_in_changes_between_members_as_percent_of_their_mean_size": null}, "optB88-vdW against rev-vdW-DF2": {"on_each_member's_sign": {"agree": 0, "disagree": 0, "too_close_to_tell": 3}, "on_each_pair's_order": {"agree": 0, "disagree": 0, "too_close_to_tell": 3}, "mean_difference": 0.0, "mean_absolute_difference_as_percent_of_the_mean_size": null, "mean_absolute_difference_in_changes_between_members_as_percent_of_their_mean_size": null}, "RPBE against rev-vdW-DF2": {"on_each_member's_sign": {"agree": 0, "disagree": 0, "too_close_to_tell": 3}, "on_each_pair's_order": {"agree": 0, "disagree": 0, "too_close_to_tell": 3}, "mean_difference": 0.0, "mean_absolute_difference_as_percent_of_the_mean_size": null, "mean_absolute_difference_in_changes_between_members_as_percent_of_their_mean_size": null}}}]}